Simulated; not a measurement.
{"series": "The Σ3 (112)[1-10] symmetric tilt boundary in diamond crystals", "what_changes": "the crystal", "about": "These values are gathered from the members' own records, and the series may have further members that aren't given here. A pair of members is compared in the methods that have both. The methods disagree on it if two put it in opposite orders, each by more than any stated margin, and it's otherwise too close to tell if one is within that margin. Signs are counted likewise. A percentage is null where the mean size is within the margin. Agreement between methods doesn't show that they're right.", "quantities": [{"quantity": "the boundary's energy, in J/m²", "methods_and_checks": ["DFT at 0 K in the DFT code, on the lowest form that a search with potentials found, but for any that was set aside. r²SCAN relaxed it, and HSE06 and PBEsol are single points, scaled to their own bulk volumes. The parted faces keep the boundary's repeat, with no larger reconstruction, and may keep part of the boundary. A larger repeat or a further search may find a weaker cut. Our energies of semiconductors' boundaries have no lab check, as we found no usable measurement in Si or Ge."], "members": [{"member": "Ge", "r²SCAN": 0.376, "HSE06": 0.33, "PBEsol": 0.314}, {"member": "Si", "note": "Few or none of the search's random starts led straight to this form, so a lower one may well exist.", "r²SCAN": 0.426, "HSE06": 0.401, "PBEsol": 0.346}], "agreement": {"margin": 0.02, "all methods": {"on_each_member's_sign": {"agree": 2, "disagree": 0}, "on_each_pair's_order": {"agree": 1, "disagree": 0}}, "HSE06 against r²SCAN": {"on_each_member's_sign": {"agree": 2, "disagree": 0}, "on_each_pair's_order": {"agree": 1, "disagree": 0}, "mean_difference": -0.0355, "mean_absolute_difference_as_percent_of_the_mean_size": 8.9, "mean_absolute_difference_in_changes_between_members_as_percent_of_their_mean_size": 42.0}, "PBEsol against r²SCAN": {"on_each_member's_sign": {"agree": 2, "disagree": 0}, "on_each_pair's_order": {"agree": 1, "disagree": 0}, "mean_difference": -0.071, "mean_absolute_difference_as_percent_of_the_mean_size": 17.7, "mean_absolute_difference_in_changes_between_members_as_percent_of_their_mean_size": 36.0}}}, {"quantity": "the work of separation, in J/m²", "methods_and_checks": ["DFT at 0 K in the DFT code, on the lowest form that a search with potentials found, but for any that was set aside. r²SCAN relaxed it, and HSE06 and PBEsol are single points, scaled to their own bulk volumes. The parted faces keep the boundary's repeat, with no larger reconstruction, and may keep part of the boundary. A larger repeat or a further search may find a weaker cut. Our energies of semiconductors' boundaries have no lab check, as we found no usable measurement in Si or Ge."], "members": [{"member": "Ge", "r²SCAN": 2.02, "HSE06": 1.98, "PBEsol": 1.82}, {"member": "Si", "note": "Few or none of the search's random starts led straight to this form, so a lower one may well exist.", "r²SCAN": 2.94, "HSE06": 2.97, "PBEsol": 2.73}], "agreement": {"margin": 0.04, "all methods": {"on_each_member's_sign": {"agree": 2, "disagree": 0}, "on_each_pair's_order": {"agree": 1, "disagree": 0}}, "HSE06 against r²SCAN": {"on_each_member's_sign": {"agree": 2, "disagree": 0}, "on_each_pair's_order": {"agree": 1, "disagree": 0}, "mean_difference": -0.005, "mean_absolute_difference_as_percent_of_the_mean_size": 1.4, "mean_absolute_difference_in_changes_between_members_as_percent_of_their_mean_size": 7.6}, "PBEsol against r²SCAN": {"on_each_member's_sign": {"agree": 2, "disagree": 0}, "on_each_pair's_order": {"agree": 1, "disagree": 0}, "mean_difference": -0.205, "mean_absolute_difference_as_percent_of_the_mean_size": 8.3, "mean_absolute_difference_in_changes_between_members_as_percent_of_their_mean_size": 1.1}}}, {"quantity": "the excess volume, in Å³/Å²", "methods_and_checks": ["DFT at 0 K in the DFT code, on the lowest form that a search with potentials found, but for any that was set aside. r²SCAN relaxed it, and HSE06 and PBEsol are single points, scaled to their own bulk volumes. The parted faces keep the boundary's repeat, with no larger reconstruction, and may keep part of the boundary. A larger repeat or a further search may find a weaker cut. Our energies of semiconductors' boundaries have no lab check, as we found no usable measurement in Si or Ge."], "members": [{"member": "Ge", "r²SCAN": 0.42}, {"member": "Si", "note": "Few or none of the search's random starts led straight to this form, so a lower one may well exist.", "r²SCAN": 0.39}]}]}